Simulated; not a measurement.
{"property": "cleavage with guests", "host": "CoSi2", "host_structure": "fluorite-type", "plane": "(1 1 1)", "guest": "Hf on Co sites", "coverage": "2.05 per nm², which is 1 in 4 of the plane's own cells", "series": ["The cleavage of fluorite-type CoSi2 on (1 1 1), with guests on Co sites, 1 in 4 cells", "The cleavage of fluorite-type CoSi2 on (1 1 1), with Hf on Co sites"], "definition": "The guests lie in an ordered sheet at the cut. The work of separation is the energy to part the crystal at a cut, per unit area, and so is the sum of the two new faces' energies. The rigid one moves the two sides apart with no atom relaxed, and the traction is its slope with the opening. The relaxed work's change for each guest is the guest's energy on the new face less that in the crystal, which is the segregation energy in Rice and Wang's theory of embrittlement. A negative one weakens the crystal. The number of guests is fixed, as in a fast fracture, and every cell is neutral. The relaxed work takes them from their lowest form in the crystal to their lowest on a face, and the rigid one parts the crystal as it has relaxed around them. The rigid values are those of one cut. The cut one layer further along, or one that leaves the guests on the other half, can be weaker. Other defects of the same atoms in the crystal, such as an interstitial guest beside a vacancy, weren't searched, and may be lower. The z axis is the plane's normal, so a slab's upper face is (1 1 1).", "method": "r²SCAN in VASP 6.6.1 (a patched build), on 48 sites that are 12.3 Å thick, in a cell of 7.51 × 7.51 Å at 60°, with about 12.5 Å of vacuum once they're apart. The learned potential PET-MAD ranked the plane's cuts, of which r²SCAN's lowest was taken, and searched the clean faces for a reconstruction in this cell. It then relaxed the guest from the faces' outermost Co sites, and from each sort of Co site in the crystal, in 23 relaxations. r²SCAN relaxed the lowest forms, and every value and structure here is DFT's. In the crystal the plane's lattice and the cell's lean were held, and its height relaxed on the coarser mesh, so the traction at no opening isn't quite zero. Moments were tried with the guest in the crystal and on a face. In the guest's relaxations, the host's own atoms were given moments only on a face whose clean form has some. Proposed forms in which a layer peels off were left out, since in a metastable crystal they begin another phase. So were clean faces on which the search's heat or hard shakes had put an atom on another element's site, or sunk one metal below another, which takes diffusion. The slab's middle, with 16 of its atoms, was held as in the crystal. The rest was relaxed on 12 k-points, and the energy is on 36 k-points, with Methfessel–Paxton smearing of 0.2 eV and, where its faces differ, a dipole correction. A relaxation had that only if the slab has a gap and its two vacuum levels differ by over 1 eV. The closed cell has the same points in the plane, and its cut was opened by lengthening its third vector, with fewer points along that as it opens, which can move the curve's tail by up to 3% of the work. All values are from plane waves to 600 eV and the PAW datasets Co_sv_GW, Si and Hf_sv_GW. Stresses were corrected for the basis's Pulay stress. Moments, parallel on each face, were tried on any d elements among the atoms that lose bonds. A magnetic state is given if it's over 4 meV lower, so where moments are just setting in, a traction can be too high by a few per cent of the peak. PBEsol, RPBE and r²SCAN+rVV10 repeated the key energies, and the traction at r²SCAN's peak, as single points on its structures, strained to their own lattices, but for r²SCAN+rVV10, which is on r²SCAN's. The other functionals had the starting moments of r²SCAN's magnetic states, and tried no others. Bader's charges are from critic2. Neighbours are listed out to 2.81 Å, or to 1.22 times the nearest one's distance if that is more, and gaps are those on the k-mesh. There is no spin–orbit coupling, zero-point motion or temperature.", "known_errors": "Values of this sort haven't been checked against measurements. In a few tests, a finer k-mesh, a thicker slab or single points in a second code, our DFT code, moved a guest's change in the relaxed work by about 0.01 eV, or under 1% of its cell's work. A harder search of 9 random cases moved none by over 0.01 eV. Those forms are included, but a face, or a guest on a site, may have a lower one too. The changes in the rigid work and the traction depend far more on the guest's form, and on how it lies to the cut: with N in AlN, two equally low forms give the first as 0.0 and −1.0 eV. ", "agreement_on_that_change": "The methods agree on the sign. They span 0.35 eV, or 21% of their mean size.", "change_in_the_rigid_work_eV_per_guest": {"r2SCAN": -0.84, "PBEsol": -0.7, "RPBE": -0.65, "r2SCAN+rVV10": -0.84}, "change_in_the_peak_traction_percent": {"r2SCAN": -6.7, "PBEsol": -4.8, "RPBE": -4.6, "r2SCAN+rVV10": -7.0}, "agreement_on_the_traction's_change": "The methods agree on the sign. They span 2.4 percentage points, or 42% of their mean size.", "relaxed_work_of_separation_J_per_m2": {"with_guests": {"r2SCAN": 2.78, "PBEsol": 2.9, "RPBE": 2.17, "r2SCAN+rVV10": 3.26}, "clean": {"r2SCAN": 3.36, "PBEsol": 3.42, "RPBE": 2.63, "r2SCAN+rVV10": 3.84}}, "peak_traction_GPa": {"with_guests": {"r2SCAN": 28.7, "PBEsol": 27.7, "RPBE": 24.0, "r2SCAN+rVV10": 29.6}, "clean": {"r2SCAN": 30.7, "PBEsol": 29.2, "RPBE": 25.2, "r2SCAN+rVV10": 31.8}}, "cut": {"bonds_broken_in_the_cell": "8 Co–Si of 2.30 Å, 12 Si–Si of 2.66 Å", "outermost_atoms": "4 Si on both faces", "gap_between_its_atomic_planes_ang": 1.53}, "perfect_crystal_r2SCAN": {"space_group": "Fm-3m (225)", "conventional_cell_to_which_the_indices_refer": {"a_ang": 5.313}, "atoms": [{"element": "Si", "neighbours_ang": "4 Co at 2.300, 6 Si at 2.656", "bader_charge_e": 0.61}, {"element": "Co", "neighbours_ang": "8 Si at 2.300", "bader_charge_e": -1.22}]}, "guest_in_the_crystal_r2SCAN": {"distance_from_the_cut's_middle_ang": 1.47, "neighbours_ang": "2 Si at 2.564, 2 Si at 2.581, 2 Si at 2.625, 1 Si at 2.642, 1 Si at 2.678", "bader_charge_e": 1.29, "expansion_along_the_normal_ang": 0.18, "starts_on_the_coarser_mesh": [{"start": "one of the search's", "energy_eV": 1.06, "distance_from_the_cut's_middle_ang": 1.69, "neighbours_ang": "6 Si at 2.620, 2 Si at 2.655"}, {"start": "one of the search's", "ended": "as the one given"}], "structure": {"cell_ang": [[7.513, 0.0, 0.0], [3.757, 6.507, 0.0], [-3.757, -2.169, 12.452]], "atoms_ang": ["Si -0.222 0.064 1.115", "Co 1.725 1.161 1.392", "Si -1.916 -1.136 2.433", "Si 1.807 1.123 3.828", "Co 3.655 2.213 4.644", "Si -0.017 0.012 5.447", "Si 3.670 2.206 6.952", "Co 5.503 3.345 7.645", "Si 1.940 0.958 8.531", "Si 5.489 3.432 9.933", "Si 3.915 2.106 11.697", "Si 1.918 3.379 0.757", "Co 3.816 4.374 1.451", "Si -0.102 2.178 2.437", "Si 3.748 4.366 3.846", "Co 5.623 5.477 4.597", "Si 1.809 3.252 5.527", "Si 5.653 5.496 6.888", "Co 7.585 6.563 7.711", "Si 3.653 4.358 8.531", "Si 7.944 6.657 9.992", "Co 9.744 7.939 10.799", "Si 5.464 5.198 11.915", "Si 3.632 -0.022 0.841", "Co 5.432 1.063 1.769", "Si 1.885 -1.048 2.323", "Si 5.575 1.091 4.013", "Co 7.470 2.186 4.696", "Si 3.740 0.025 5.412", "Si 7.445 2.204 6.967", "Co 9.280 3.203 7.953", "Si 5.699 1.214 8.449", "Si 9.649 2.750 10.143", "Co 11.079 4.288 10.921", "Si 7.971 1.778 11.675", "Si 5.714 3.124 0.866", "Co 7.517 4.310 1.551", "Si 3.609 2.222 2.349", "Si 7.488 4.345 3.899", "Co 9.389 5.388 4.709", "Si 5.573 3.295 5.373", "Si 9.404 5.393 6.997", "Co 11.283 6.520 7.773", "Si 7.380 4.403 8.387", "Si 11.447 6.436 10.047", "Co 13.516 7.119 10.939", "Si 9.651 5.858 11.631", "Hf 7.745 4.253 11.035"]}}, "guest_on_a_face_r2SCAN": {"face": "upper", "height_over_the_host's_outermost_atom_ang": -0.28, "neighbours_ang": "3 Si at 2.625, 3 Si at 2.675, 1 Si at 2.831", "bader_charge_e": 1.43, "work_function_eV": {"upper_face": 4.64, "lower_face": 5.25}, "starts_on_the_coarser_mesh": [{"start": "one of the search's", "ended": "as the one given"}, {"start": "one of the search's", "energy_eV": 0.11, "face": "upper", "height_over_the_host's_outermost_atom_ang": -0.56, "neighbours_ang": "1 Si at 2.571, 3 Si at 2.683, 1 Si at 2.725, 1 Si at 2.993, 1 Si at 3.037"}], "structure": {"cell_ang": [[7.513, 0.0, 0.0], [3.757, 6.507, 0.0], [0.0, 0.0, 23.2]], "atoms_ang": ["Si 0.001 -0.001 6.365", "Co 1.880 1.084 7.019", "Si -1.876 -1.083 7.783", "Si 1.878 1.084 9.313", "Co 3.758 2.168 10.084", "Si 0.001 -0.001 10.851", "Si 3.758 2.168 12.385", "Co 5.636 3.253 13.151", "Si 1.839 1.134 13.855", "Si 5.745 2.916 15.408", "Si 3.758 2.168 16.747", "Si 1.877 3.253 6.374", "Co 3.758 4.337 7.019", "Si 0.002 2.166 7.783", "Si 3.759 4.338 9.313", "Co 5.636 5.422 10.084", "Si 1.879 3.253 10.851", "Si 5.636 5.422 12.385", "Co 7.514 6.506 13.151", "Si 3.821 4.347 13.855", "Si 7.168 6.580 15.408", "Co 9.165 7.178 16.167", "Si 5.478 5.971 17.100", "Si 3.759 -0.003 6.374", "Co 5.636 1.084 7.019", "Si 1.877 -1.086 7.783", "Si 5.636 1.082 9.313", "Co 7.514 2.168 10.084", "Si 3.758 -0.001 10.851", "Si 7.514 2.168 12.385", "Co 9.393 3.253 13.151", "Si 5.613 1.024 13.855", "Si 9.630 3.516 15.408", "Co 11.742 4.346 16.167", "Si 7.118 1.757 17.100", "Si 5.637 3.255 6.374", "Co 7.514 4.337 7.034", "Si 3.758 2.168 7.786", "Si 7.514 4.337 9.328", "Co 9.393 5.422 10.084", "Si 5.636 3.253 10.851", "Si 9.393 5.422 12.385", "Co 11.271 6.506 13.151", "Si 7.514 4.337 13.993", "Si 11.271 6.506 15.395", "Co 12.906 7.994 16.167", "Si 9.947 5.284 17.100", "Hf 7.514 4.337 16.824"]}}, "clean_slab_r2SCAN": {"work_function_eV": 5.18, "largest_move_from_the_crystal's_sites_ang": 0.13}, "rigid_opening_with_guests_r2SCAN": {"columns": ["opening_ang", "energy_J_per_m2", "traction_GPa"], "rows": ["0 | 0.0 | 0.07", "0.25 | 0.368 | 24.7", "0.45 | 0.916 | 28.7", "0.65 | 1.469 | 26.1", "0.9 | 2.045 | 19.9", "1.4 | 2.72 | 7.95", "2.2 | 3.038 | 2.1", "apart | 3.208 | –"]}, "rigid_opening_clean_r2SCAN": {"columns": ["opening_ang", "energy_J_per_m2", "traction_GPa"], "rows": ["0 | 0.0 | 0.26", "0.25 | 0.413 | 27.4", "0.45 | 1.008 | 30.7", "0.65 | 1.592 | 27.8", "0.9 | 2.206 | 21.7", "1.4 | 2.965 | 8.74", "2.2 | 3.303 | 2.13", "apart | 3.483 | –"]}, "run_times": ["r²SCAN relaxation of the crystal, in VASP (3 atoms): 308 s on 16 vCPUs (AMD EPYC).", "a search of cuts and their faces on the learned potential PET-MAD (12 atoms): 137 s on 16 vCPUs (AMD EPYC).", "r²SCAN relaxation of a slab, in VASP (12 atoms): 351 s on 16 vCPUs (AMD EPYC).", "r²SCAN trial of moments, in VASP (12 atoms): 298 s on 16 vCPUs (AMD EPYC).", "r²SCAN relaxation of a slab, from a shake, in VASP (12 atoms): 1,042 s on 16 vCPUs (AMD EPYC).", "a search of faces in a wider cell on the learned potential PET-MAD (48 atoms): 254 s on 16 vCPUs (Intel Xeon).", "r²SCAN relaxation of a slab, in VASP, 3 runs (48 atoms): 538 to 5,650 s each on 32 vCPUs (AMD EPYC, Intel Xeon).", "r²SCAN trial of moments, in VASP, 4 runs (48 atoms): 1,519 to 2,951 s each on 32 vCPUs (AMD EPYC, Intel Xeon).", "r²SCAN relaxation of a slab, from a shake, in VASP (48 atoms): 2,928 s on 32 vCPUs (AMD EPYC).", "a search of a guest's sites on the learned potential PET-MAD (48 atoms): 152 s on 16 vCPUs (AMD EPYC).", "r²SCAN single point of the closed cell, in VASP, 3 runs (48 atoms): 535 to 3,897 s each on 32 vCPUs (AMD EPYC, Intel Xeon).", "r²SCAN single point of a slab, in VASP, 4 runs (48 atoms): 1,134 to 10,542 s each on 32 vCPUs (AMD EPYC).", "r²SCAN single point of a partly opened cut, in VASP, 12 runs (48 atoms): 600 to 5,672 s each on 32 vCPUs (AMD EPYC, Intel Xeon).", "PBEsol relaxation of the crystal, in VASP (3 atoms): 21 s on 16 vCPUs (AMD EPYC).", "PBEsol single point of the closed cell, in VASP, 2 runs (48 atoms): 426 to 1,708 s each on 32 vCPUs (AMD EPYC).", "PBEsol single point of a slab, in VASP, 4 runs (48 atoms): 687 to 4,085 s each on 32 vCPUs (AMD EPYC, Intel Xeon).", "PBEsol single point of a partly opened cut, in VASP, 2 runs (48 atoms): 433 to 2,408 s each on 32 vCPUs (AMD EPYC).", "RPBE relaxation of the crystal, in VASP (3 atoms): 29 s on 16 vCPUs (AMD EPYC).", "RPBE single point of the closed cell, in VASP, 2 runs (48 atoms): 679 to 2,798 s each on 32 vCPUs (AMD EPYC).", "RPBE single point of a slab, in VASP, 4 runs (48 atoms): 578 to 2,545 s each on 32 vCPUs (AMD EPYC).", "RPBE single point of a partly opened cut, in VASP, 2 runs (48 atoms): 501 to 2,829 s each on 32 vCPUs (AMD EPYC, Intel Xeon).", "r²SCAN+rVV10 single point of the closed cell, in VASP, 2 runs (48 atoms): 1,139 to 5,118 s each on 32 vCPUs (AMD EPYC).", "r²SCAN+rVV10 single point of a slab, in VASP, 4 runs (48 atoms): 1,374 to 3,701 s each on 32 vCPUs (AMD EPYC, Intel Xeon).", "r²SCAN+rVV10 single point of a partly opened cut, in VASP, 2 runs (48 atoms): 1,111 to 3,841 s each on 32 vCPUs (AMD EPYC).", "r²SCAN relaxation of the crystal with its guest, in VASP, 2 runs (48 atoms): 1,987 to 11,935 s each on 32 vCPUs (AMD EPYC)."]}